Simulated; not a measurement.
{"formula": "FrHfCl14", "space_group": "P1", "property": "band gap", "method": {"name": "HSE06, without phonons or spin–orbit coupling", "program": "dft", "known_error": "We have no test on such magnets, and in our tests on 44 magnetic insulators of 3d metals HSE06 missed the measured gap by 0.7 eV on average."}, "notes": ["HSE06's band edges were sought on its k-mesh, at points where the ground state's bands lie at or near their edges, and where its own levels pointed to a narrower gap. So a place that symmetry doesn't fix is usually taken from those bands, and is only rough.", "HSE06 with spin–orbit coupling isn't set up here for magnets.", "Spin–orbit coupling, which is left out, may change this gap.", "Coordinates of k are in the reciprocal axes of the conventional cell.", "The remaining notes are on the crystal's structure and ground state.", "Nearly all the compounds of Fr from which the hull is built are copies of like elements' compounds, so a missing competing phase is likelier than usual.", "Without a U, r²SCAN+rVV10 can turn an insulating oxide or halide with moments into a metal.", "r²SCAN+rVV10 can give a metal moments that are too large, or that the real one lacks, and can choose the wrong order."], "caution": "The crystal's structure or ground state is in some doubt; see the notes after the results.", "structure": {"cell": {"a": 9.145, "b": 8.503, "c": 8.325, "alpha": 96.69, "beta": 116.22, "gamma": 115.98}, "sites": [["Fr", "1a", 0, 0, 0], ["Hf", "1a", 0.3733, 0.7709, 1.0082], ["Cl", "1a", 0.0921, 0.5026, 0.3103], ["Cl", "1a", 0.2535, 0.4447, 0.9785], ["Cl", "1a", 0.2359, 1.197, 0.7015], ["Cl", "1a", 0.2625, 0.8053, 0.2294], ["Cl", "1a", 0.5393, 0.3564, 0.3654], ["Cl", "1a", 0.4966, 0.759, 0.808], ["Cl", "1a", 0.5013, 0.1106, 0.066], ["Cl", "1a", 0.5323, 0.52, 0.5547], ["Cl", "1a", 0.7536, 0.2653, 0.8271], ["Cl", "1a", 0.6909, 0.8711, 0.3033], ["Cl", "1a", 0.7323, 1.1072, 0.6069], ["Cl", "1a", 0.9516, 0.2683, 0.3531], ["Cl", "1a", 1.0648, 0.6893, 0.7402], ["Cl", "1a", 1.2382, 1.0249, 0.516]], "relaxed_in": "r²SCAN+rVV10", "starting_structure": "a guess, made by putting other elements into another crystal's structure, with its cell estimated from like compounds, by learned potentials and a fit to DFT's volumes"}, "values": {"band_gap_eV": 0.07, "gap_type": "direct", "valence_top_at": "near k = (0.11, −0.11, 0.39)", "conduction_bottom_at": "near k = (0.11, −0.11, 0.39)", "least_direct_gap_eV": 0.07, "band_gap_with_spin_orbit_eV": null, "sizes_of_the_largest_moments_within_atomic_spheres_μB": {"Cl": 0.21}}, "ground_state": {"method": "r²SCAN+rVV10", "program": "dft", "energy_above_hull_meV_per_atom": 81, "band_gap_eV": 0.0, "band_gap_with_spin_orbit_eV": 0.0, "magnetic_order": "ferromagnetic"}, "notes_on_the_results": {"notes": ["Both edges belong to the minority spin.", "The conduction bands are as low at a point near k = (0, 0.2, −0.56), to within 0.01 eV.", "The remaining notes are on the crystal's structure and ground state.", "The crystal's relaxation moved far from the starting structure.", "The crystal's strongest bonds, judged by their lengths, formed layers before its relaxation, and now form a three-dimensional network.", "The ground state's Fermi level lies about 0.2 eV below a gap of about 2.7 eV, with 1 hole between them for every 16 atoms."]}, "run_times": {"this_property": ["HSE06 single point with band energies, 4 runs (16 atoms, 18 k-points, spin-polarised): from 88 s (bands at 15 k-points) to 1.9 min (bands at 7 k-points) on 32 vCPUs (Intel Xeon), summing to 6.7 min."]}}